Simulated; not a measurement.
{"material": "F-43m GaN(110) on Fd-3m MgSc₂S₄(110)", "family": "junctions of semiconductors and insulators", "design": {"substrate": "MgSc2S4", "film": "GaN F-43m", "fit": 1}, "method": "One abrupt interface between two stoichiometric slabs in vacuum, at 0 K, with the film strained to the substrate. Indices are on the axes of each space group's standard setting. Each crystal was relaxed beforehand in r²SCAN+rVV10 in VASP. The learned potential PET-MAD ranked its faces and endings, and with D3 chose the arrangement, and but for magnetic metals and some other magnets set the film's thinning and inner displacements and each slab's far face, which DFT holds as they are. r²SCAN+rVV10 in our DFT code (PAW, 480 eV, dipole correction) relaxed up to 6 Å on each side of the interface, and the same atoms of each slab alone, for up to three pairs of endings. The values are those of the pair with the highest work of separation less the cost of its two cuts, which is the potential's less what the bare slabs gain in DFT. Band edges are those of the unstrained bulk crystals in HSE06, plus any spin–orbit shift from r²SCAN in VASP, lined up by the atoms' potentials in each slab's middle, and followed to the interface along any field there.", "check_against_measurements": {"summary": "The valence offsets were compared with published measurements on 103 pairs, whatever face was measured, and the conduction offsets on 40, many of them derived from measured gaps. They were 0.91 and 0.93 eV off (root mean square). Half of the valence offsets were within 0.38 eV, but 19 missed by over 1 eV, and the worst by 3.9 eV. Sorted afterwards, those with a face that is said to be made neutral by a partly filled plane, or with a warning of a field, did no better than predicting no change, and those with a gap of over 6 eV were about 1.2 eV off. The work and the dipole are unchecked. About a fifth of the library was added after this comparison: most of its magnets, ordered alloys and semimetals, every crystal of over 24 atoms, and those with Pr, Nd or a noble gas.", "properties": {"valence offset": {"bar": "missed, with a mean error in a change of 0.92 eV, against a bar of 0.35 and 1.76 for predicting no change", "least_change_taken_as_resolved": "0.95 eV"}, "conduction offset": {"bar": "missed, with a mean error in a change of 0.70 eV, against a bar of 0.35 and 1.42 for predicting no change", "least_change_taken_as_resolved": "0.95 eV"}}}, "known_limit": "Our DFT code often warns that a k-mesh, which is shifted off Γ, lacks the crystal's symmetry. For 107 bulk crystals with that warning, the HSE06 gaps were within 0.1 eV of VASP's. Its effect on the slabs is untested.", "warnings": ["Nothing tests how far the two crystals would react in time, or whether this interface could be grown. Other faces, endings or oxygen contents can give very different values."], "caution": "Some of these results are doubtful; see the notes after them.", "substrate": {"formula": "MgSc2S4", "space_group": "Fd-3m", "lattice_lengths_A": [10.634, 10.634, 10.634], "face": "(110)", "cells_in_the_ending": 1, "outer_planes_before_relaxing": "ScS₂, Mg₂Sc₂S₄ at 2.0 Å (the cut goes through a plane of Sc₂S₄, and leaves it partly filled, with ScS₂)", "on_the_relaxed_bare_face": "each element's outermost atom lies at a depth of 0.0 Å for S, 0.4 Å for Sc and 1.5 Å for Mg", "hse06_gap_eV": 2.61, "r2scan_rvv10_gap_without_spin_orbit_coupling_eV": 1.96, "spin_orbit_coupling_included": false, "bare_ionisation_energy_eV": 6.52, "bare_electron_affinity_eV": 3.91}, "film": {"formula": "GaN", "space_group": "F-43m", "lattice_lengths_A": [4.497, 4.497, 4.497], "face": "(110)", "cells_in_the_ending": 1, "outer_planes_before_relaxing": "GaN, GaN at 1.6 Å", "on_the_relaxed_bare_face": "each element's outermost atom lies at a depth of 0.0 Å for N and 0.2 Å for Ga", "note": "The lattice lengths are the unstrained crystal's, and the bare levels the strained film's.", "hse06_gap_eV": 3.0, "r2scan_rvv10_gap_without_spin_orbit_coupling_eV": 2.14, "spin_orbit_coupling_included": true, "bare_ionisation_energy_eV": 6.62, "bare_electron_affinity_eV": 3.61}, "fit": "6 cells of GaN(110) on 1 of MgSc₂S₄(110), with [1-1-1] along [1-10], in 80.0 Å² and 214 atoms; the film is strained by −3.5% and −3.5% in the plane and +2.2% along its normal", "values": {"valence_offset_eV": -0.12, "conduction_offset_eV": 0.27, "work_of_separation_J_per_m2": 1.08, "shortest_distance_across_A": 2.01, "interface_dipole_eV": -0.02, "alignment": "between types I and II, as the two valence edges are nearly level"}, "standard_errors": {}, "definitions": {"valence_offset_eV": "The film's valence edge less the substrate's.", "conduction_offset_eV": "The film's conduction edge less the substrate's.", "work_of_separation_J_per_m2": "The energy to part the interface into two relaxed slabs, with the film still strained.", "shortest_distance_across_A": "The shortest distance between an atom of the substrate and one of the film.", "interface_dipole_eV": "How far joining raises the film's levels against the substrate's, from where a common vacuum level puts them."}, "search": ["the learned potential PET-MAD, with D3's dispersion, relaxed 32 placings, and has a work of separation of 1.12 J/m² for this one", "MgSc₂S₄ ends, before relaxing and in one cell of its face, in ScS₂, Mg₂Sc₂S₄ at 2.0 Å (the cut goes through a plane of Sc₂S₄, and leaves it partly filled, with ScS₂)", "GaN ends, before relaxing and in one cell of its face, in GaN, GaN at 1.6 Å"], "other_endings": [], "bonding": "shortest distance across 2.01 Å (N–Sc, the film's atom first); contacts within 1.17 times their covalent radii and 0.7 Å of both atoms' shortest: N–Sc 2.5 per nm² at 2.01–2.13 Å, N–Mg 1.3 per nm² at 2.13 Å, Ga–S 5.0 per nm² at 2.28–2.60 Å", "structure": {"cell_A": [[7.52, 0.0, 0.0], [0.0, 10.634, 0.0], [0.0, 0.0, 51.2]], "symbols": "S Sc S Mg Mg Sc Sc S S S S S S Sc Sc S S Mg Mg Sc Sc S S S S S S Sc Sc S S Mg Mg Sc Sc S S S S S S Sc Sc S S Mg Mg Sc Sc S S S S S S Sc Sc S S Mg Mg Sc Sc S S S S S Sc S Ga N Ga N Ga N Ga N Ga N Ga N Ga N Ga N Ga N Ga N Ga N Ga N Ga N Ga N Ga N Ga N Ga N Ga N Ga N Ga N Ga N Ga N Ga N Ga N Ga N Ga N Ga N Ga N Ga N Ga N Ga N Ga N Ga N Ga N Ga N Ga N Ga N Ga N Ga N Ga N Ga N Ga N Ga N Ga N Ga N Ga N Ga N Ga N Ga N Ga N Ga N Ga N Ga N Ga N Ga N Ga N Ga N Ga N Ga N Ga N Ga N Ga N Ga N Ga N Ga N Ga N Ga N Ga N Ga N Ga N Ga N Ga N", "substrate_atoms": 70, "positions_from_the_learned_potential_A": [[3.78, 6.37, 6.56], [3.76, 4.11, 7.08], [3.76, 1.55, 6.9], [3.76, 7.93, 8.39], [7.52, 5.18, 8.97], [2.06, 1.17, 8.74], [5.46, 1.18, 8.74], [5.6, 3.83, 8.7], [5.71, 9.4, 8.64], [1.92, 3.83, 8.69], [1.8, 9.39, 8.64], [3.76, 1.48, 10.51], [0.0, 1.29, 10.29], [0.0, 9.35, 10.41], [3.76, 4.07, 10.59], [3.76, 6.58, 10.61], [7.52, 6.78, 10.65], [0.0, 2.66, 12.4], [3.76, 0.0, 12.4], [5.64, 6.65, 12.4], [1.88, 6.65, 12.4], [1.77, 9.23, 12.4], [1.99, 4.07, 12.4], [5.75, 9.23, 12.4], [5.53, 4.07, 12.4], [0.0, 6.72, 14.17], [3.76, 6.57, 14.17], [3.76, 3.99, 14.28], [0.0, 9.3, 14.28], [0.0, 1.25, 14.39], [3.76, 1.41, 14.39], [3.76, 7.98, 16.16], [0.0, 5.32, 16.16], [1.88, 1.33, 16.16], [5.64, 1.33, 16.16], [5.53, 3.91, 16.16], [5.75, 9.38, 16.16], [1.99, 3.91, 16.16], [1.77, 9.38, 16.16], [3.76, 1.41, 17.93], [0.0, 1.25, 17.93], [0.0, 9.3, 18.04], [3.76, 3.99, 18.04], [3.76, 6.57, 18.15], [0.0, 6.72, 18.15], [0.1, 2.49, 20.06], [3.71, 10.51, 19.8], [5.68, 6.65, 19.93], [1.85, 6.65, 19.97], [1.68, 9.19, 20.04], [1.96, 4.08, 19.89], [5.75, 9.2, 19.98], [5.67, 4.04, 19.76], [0.0, 6.59, 21.84], [3.78, 6.54, 21.62], [3.94, 3.96, 21.45], [7.39, 9.12, 21.98], [0.01, 1.08, 22.11], [3.44, 1.48, 21.55], [3.72, 8.2, 23.55], [0.88, 6.2, 24.6], [1.01, 0.82, 24.53], [5.21, 1.23, 23.13], [5.41, 3.71, 23.42], [5.7, 9.52, 23.88], [0.95, 3.42, 24.48], [1.39, 8.87, 24.13], [3.38, 1.09, 24.88], [3.42, 3.72, 24.83], [3.34, 6.21, 24.84], [1.43, 6.54, 44.39], [3.23, 6.43, 44.64], [6.33, 5.49, 43.0], [0.71, 5.52, 42.95], [1.32, 6.38, 41.32], [0.71, 8.19, 41.34], [6.32, 5.48, 39.71], [0.71, 5.52, 39.71], [1.31, 6.37, 38.09], [0.71, 8.18, 38.09], [1.31, 3.71, 36.47], [0.71, 5.52, 36.46], [1.31, 6.37, 34.84], [3.22, 6.4, 34.84], [6.32, 5.48, 33.22], [0.71, 5.52, 33.22], [1.32, 6.38, 31.59], [0.71, 8.19, 31.58], [6.34, 5.5, 30.02], [0.72, 5.54, 29.94], [1.34, 6.43, 28.3], [0.73, 8.24, 28.28], [6.39, 5.65, 27.01], [0.68, 5.59, 26.66], [1.43, 1.22, 44.39], [3.23, 1.11, 44.64], [6.33, 0.18, 43.0], [0.71, 0.2, 42.95], [1.32, 1.06, 41.32], [0.71, 2.87, 41.34], [6.32, 0.17, 39.71], [0.71, 0.2, 39.71], [1.31, 1.05, 38.09], [0.71, 2.86, 38.09], [1.31, 9.03, 36.47], [0.71, 0.2, 36.46], [1.31, 1.05, 34.84], [3.22, 1.09, 34.84], [6.32, 0.17, 33.22], [0.71, 0.2, 33.22], [1.31, 1.05, 31.59], [0.71, 2.87, 31.58], [6.32, 0.17, 30.01], [0.7, 0.21, 29.95], [1.31, 1.07, 28.31], [0.71, 2.87, 28.33], [6.37, 0.26, 26.91], [0.69, 0.25, 26.58], [3.94, 4.77, 44.39], [5.74, 4.66, 44.64], [1.32, 3.72, 43.0], [3.21, 3.75, 42.95], [3.82, 4.61, 41.32], [3.22, 6.41, 41.34], [1.31, 3.71, 39.71], [3.22, 3.75, 39.71], [3.82, 4.6, 38.09], [3.22, 6.4, 38.09], [3.82, 1.94, 36.47], [3.22, 3.75, 36.46], [3.82, 4.6, 34.84], [5.72, 4.63, 34.84], [1.31, 3.71, 33.22], [3.22, 3.75, 33.22], [3.82, 4.6, 31.61], [3.22, 6.4, 31.6], [1.31, 3.73, 29.97], [3.21, 3.73, 30.0], [3.81, 4.6, 28.39], [3.23, 6.39, 28.37], [1.29, 3.8, 26.76], [3.22, 3.68, 26.84], [3.94, 10.08, 44.39], [5.74, 9.97, 44.64], [1.32, 9.04, 43.0], [3.21, 9.06, 42.95], [3.82, 9.92, 41.32], [3.22, 1.1, 41.34], [1.31, 9.03, 39.71], [3.22, 9.06, 39.71], [3.82, 9.91, 38.09], [3.22, 1.09, 38.09], [3.82, 7.26, 36.47], [3.22, 9.06, 36.46], [3.82, 9.91, 34.84], [5.72, 9.95, 34.84], [1.31, 9.03, 33.22], [3.22, 9.06, 33.22], [3.82, 9.91, 31.61], [3.21, 1.08, 31.62], [1.32, 9.04, 29.95], [3.22, 9.05, 30.01], [3.81, 9.86, 28.36], [3.19, 1.03, 28.44], [1.46, 9.14, 26.7], [3.28, 9.06, 26.76], [6.44, 2.99, 44.39], [0.72, 2.88, 44.64], [3.82, 1.95, 43.0], [5.72, 1.97, 42.95], [6.33, 2.83, 41.32], [5.73, 4.64, 41.34], [3.82, 1.94, 39.71], [5.72, 1.97, 39.71], [6.32, 2.83, 38.09], [5.72, 4.63, 38.09], [6.32, 0.17, 36.47], [5.72, 1.97, 36.46], [6.32, 2.83, 34.84], [0.71, 2.86, 34.84], [3.82, 1.94, 33.22], [5.72, 1.97, 33.22], [6.33, 2.83, 31.6], [5.72, 4.63, 31.61], [3.81, 1.93, 30.02], [5.72, 1.97, 29.99], [6.33, 2.81, 28.35], [5.71, 4.6, 28.41], [3.9, 1.89, 26.93], [5.75, 1.98, 26.74], [6.44, 8.31, 44.39], [0.72, 8.2, 44.64], [3.82, 7.27, 43.0], [5.72, 7.29, 42.95], [6.33, 8.15, 41.32], [5.73, 9.96, 41.34], [3.82, 7.26, 39.71], [5.72, 7.29, 39.71], [6.32, 8.14, 38.09], [5.72, 9.95, 38.09], [6.32, 5.48, 36.47], [5.72, 7.29, 36.46], [6.32, 8.14, 34.84], [0.71, 8.18, 34.84], [3.82, 7.26, 33.22], [5.72, 7.29, 33.22], [6.33, 8.14, 31.6], [5.72, 9.95, 31.61], [3.83, 7.25, 29.98], [5.74, 7.3, 29.97], [6.34, 8.15, 28.32], [5.72, 9.94, 28.38], [3.9, 7.31, 26.77], [5.76, 7.31, 26.72]], "relaxed_positions_A": [[3.78, 6.37, 6.56], [3.76, 4.11, 7.08], [3.76, 1.55, 6.9], [3.76, 7.93, 8.39], [7.52, 5.18, 8.97], [2.06, 1.17, 8.74], [5.46, 1.18, 8.74], [5.6, 3.83, 8.7], [5.71, 9.4, 8.64], [1.92, 3.83, 8.69], [1.8, 9.39, 8.64], [3.76, 1.48, 10.51], [0.0, 1.29, 10.29], [0.0, 9.35, 10.41], [3.76, 4.07, 10.59], [3.76, 6.58, 10.61], [7.52, 6.78, 10.65], [0.0, 2.66, 12.4], [3.76, 0.0, 12.4], [5.64, 6.65, 12.4], [1.88, 6.65, 12.4], [1.77, 9.23, 12.4], [1.99, 4.07, 12.4], [5.75, 9.23, 12.4], [5.53, 4.07, 12.4], [0.0, 6.72, 14.17], [3.76, 6.57, 14.17], [3.76, 3.99, 14.28], [0.0, 9.3, 14.28], [0.0, 1.25, 14.39], [3.76, 1.41, 14.39], [3.76, 7.98, 16.16], [0.0, 5.32, 16.16], [1.88, 1.33, 16.16], [5.64, 1.33, 16.16], [5.53, 3.91, 16.16], [5.75, 9.38, 16.16], [1.99, 3.91, 16.16], [1.77, 9.38, 16.16], [3.76, 1.41, 17.93], [0.0, 1.25, 17.93], [0.0, 9.3, 18.04], [3.76, 3.99, 18.04], [3.76, 6.57, 18.15], [0.0, 6.72, 18.15], [0.1, 2.48, 20.08], [3.7, 10.49, 19.79], [5.69, 6.65, 19.93], [1.85, 6.65, 19.97], [1.67, 9.19, 20.04], [1.96, 4.08, 19.88], [5.75, 9.2, 19.98], [5.68, 4.04, 19.74], [-0.0, 6.59, 21.83], [3.78, 6.53, 21.61], [3.95, 3.96, 21.44], [7.4, 9.12, 22.0], [0.01, 1.07, 22.12], [3.47, 1.48, 21.53], [3.72, 8.18, 23.54], [0.88, 6.23, 24.64], [1.01, 0.83, 24.57], [5.21, 1.23, 23.13], [5.39, 3.71, 23.42], [5.7, 9.52, 23.88], [0.93, 3.4, 24.49], [1.4, 8.87, 24.12], [3.38, 1.08, 24.88], [3.4, 3.71, 24.86], [3.34, 6.2, 24.85], [1.43, 6.54, 44.41], [3.23, 6.43, 44.66], [6.33, 5.5, 43.02], [0.71, 5.52, 42.97], [1.32, 6.38, 41.34], [0.72, 8.19, 41.36], [6.33, 5.49, 39.74], [0.71, 5.52, 39.74], [1.31, 6.37, 38.11], [0.71, 8.18, 38.11], [1.31, 3.71, 36.49], [0.71, 5.52, 36.49], [1.31, 6.37, 34.86], [3.22, 6.41, 34.86], [6.33, 5.49, 33.24], [0.71, 5.52, 33.24], [1.32, 6.38, 31.6], [0.71, 8.19, 31.6], [6.34, 5.5, 30.03], [0.72, 5.55, 29.95], [1.34, 6.43, 28.31], [0.73, 8.24, 28.29], [6.38, 5.65, 27.02], [0.68, 5.59, 26.67], [1.43, 1.23, 44.41], [3.23, 1.11, 44.66], [6.33, 0.18, 43.02], [0.71, 0.2, 42.97], [1.32, 1.06, 41.34], [0.72, 2.87, 41.36], [6.33, 0.17, 39.74], [0.71, 0.2, 39.74], [1.31, 1.06, 38.11], [0.71, 2.86, 38.11], [1.31, 9.03, 36.49], [0.71, 0.2, 36.49], [1.31, 1.06, 34.86], [3.22, 1.09, 34.86], [6.33, 0.17, 33.24], [0.71, 0.2, 33.24], [1.31, 1.06, 31.61], [0.71, 2.87, 31.6], [6.32, 0.17, 30.02], [0.7, 0.21, 29.96], [1.3, 1.07, 28.33], [0.71, 2.87, 28.34], [6.35, 0.26, 26.9], [0.68, 0.26, 26.59], [3.94, 4.77, 44.41], [5.74, 4.66, 44.66], [1.32, 3.72, 43.02], [3.21, 3.75, 42.97], [3.82, 4.61, 41.34], [3.22, 6.42, 41.36], [1.31, 3.71, 39.74], [3.22, 3.75, 39.74], [3.82, 4.6, 38.11], [3.22, 6.41, 38.11], [3.82, 1.94, 36.49], [3.22, 3.75, 36.49], [3.82, 4.6, 34.86], [5.72, 4.64, 34.86], [1.31, 3.71, 33.24], [3.22, 3.75, 33.24], [3.82, 4.6, 31.62], [3.22, 6.4, 31.62], [1.31, 3.73, 29.98], [3.21, 3.74, 30.02], [3.81, 4.6, 28.41], [3.23, 6.4, 28.38], [1.29, 3.81, 26.77], [3.22, 3.68, 26.85], [3.94, 10.09, 44.41], [5.74, 9.98, 44.66], [1.32, 9.04, 43.02], [3.21, 9.07, 42.97], [3.82, 9.93, 41.34], [3.22, 1.1, 41.36], [1.31, 9.03, 39.74], [3.22, 9.07, 39.74], [3.82, 9.92, 38.11], [3.22, 1.09, 38.11], [3.82, 7.26, 36.49], [3.22, 9.07, 36.49], [3.82, 9.92, 34.86], [5.72, 9.95, 34.86], [1.31, 9.03, 33.24], [3.22, 9.07, 33.24], [3.82, 9.91, 31.62], [3.21, 1.08, 31.64], [1.32, 9.04, 29.97], [3.22, 9.05, 30.02], [3.81, 9.85, 28.37], [3.18, 1.02, 28.45], [1.45, 9.15, 26.71], [3.28, 9.07, 26.76], [6.44, 3.0, 44.41], [0.73, 2.89, 44.66], [3.82, 1.95, 43.02], [5.72, 1.98, 42.97], [6.33, 2.84, 41.34], [5.73, 4.64, 41.36], [3.82, 1.94, 39.74], [5.72, 1.98, 39.74], [6.33, 2.83, 38.11], [5.72, 4.64, 38.11], [6.33, 0.17, 36.49], [5.72, 1.98, 36.49], [6.33, 2.83, 34.86], [0.71, 2.86, 34.86], [3.82, 1.94, 33.24], [5.72, 1.98, 33.24], [6.32, 2.83, 31.62], [5.72, 4.63, 31.62], [3.81, 1.93, 30.03], [5.72, 1.97, 30.0], [6.33, 2.81, 28.36], [5.71, 4.6, 28.42], [3.9, 1.89, 26.95], [5.74, 1.99, 26.74], [6.44, 8.31, 44.41], [0.73, 8.2, 44.66], [3.82, 7.27, 43.02], [5.72, 7.29, 42.97], [6.33, 8.15, 41.34], [5.73, 9.96, 41.36], [3.82, 7.26, 39.74], [5.72, 7.29, 39.74], [6.33, 8.15, 38.11], [5.72, 9.95, 38.11], [6.33, 5.49, 36.49], [5.72, 7.29, 36.49], [6.33, 8.15, 34.86], [0.71, 8.18, 34.86], [3.82, 7.26, 33.24], [5.72, 7.29, 33.24], [6.33, 8.14, 31.61], [5.72, 9.95, 31.62], [3.83, 7.25, 30.0], [5.74, 7.3, 29.99], [6.35, 8.15, 28.33], [5.72, 9.94, 28.39], [3.9, 7.32, 26.78], [5.77, 7.32, 26.72]], "largest_force_eV_per_A": 0.034}, "notes_on_the_results": {"warnings": ["MgSc₂S₄'s bare levels, and so the dipole, are those of its partly filled plane, and may be far from a real surface's. So may the line-up, where the crystals hardly bond.", "The joined cell has rearranged, moving an atom of Mg in MgSc₂S₄ by 1.6 Å, and another search could end elsewhere.", "Alone, the slab of MgSc₂S₄ has rearranged, moving an atom of Mg by 1.9 Å. Its bare levels are that slab's, and the work is measured against it."]}, "run_times": ["structure search with the learned potential PET-MAD and D3 (214 atoms): 686 s on 16 vCPUs (AMD EPYC).", "r²SCAN+rVV10 potentials and edges of a bulk crystal in our DFT code, 2 runs (2 to 14 atoms): 6 to 10 s each on 16 vCPUs (AMD EPYC).", "HSE06 band edges of a bulk crystal in our DFT code, 2 runs (2 to 14 atoms): 4 to 12 s each on 16 vCPUs (AMD EPYC).", "r²SCAN+rVV10 relaxation of a slab in our DFT code, 3 runs (70 to 214 atoms): 46 to 308 s each on 16 vCPUs (AMD EPYC).", "r²SCAN+rVV10 single point of a slab in our DFT code, 3 runs (70 to 214 atoms): 25 to 319 s each on 16 vCPUs (AMD EPYC)."]}